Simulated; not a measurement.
{"series": "Ordered monolayers: R = undec-10-enyl; bare NiAl(110); 3.46 molecules per nm²", "what_changes": "the head", "about": "These values are gathered from the members' own records, and the series may have further members that aren't given here. A pair of members is compared in the methods that have both. The methods disagree on it if two put it in opposite orders, each by more than any stated margin, and it's otherwise too close to tell if one is within that margin. Signs are counted likewise. A percentage is null where the mean size is within the margin. Agreement between methods doesn't show that they're right.", "quantities": [{"quantity": "the energy of the equation, per molecule, in eV", "methods_and_checks": ["Plane-wave PAW DFT in VASP 6.6.1, at 0 K with no vibrations. rev-vdW-DF2 relaxed the structures, and r²SCAN+rVV10, optB88-vdW and BEEF-vdW are single points on those. These calculations missed our marks against measured monolayers, as their changes of work function are off by 69 to 87%, mostly too negative, and their energies are unchecked. A second, harder search of 55 random layers found a packing over 0.1 eV lower for 3 of them, by up to 0.3 eV (16%). It moved their changes of work function, which depend strongly on the packing, by about 0.14 eV (12%) on average, and by up to 1.6 eV."], "members": [{"member": "R–COOH → RCOO* + ½ H₂", "rev-vdW-DF2": -2.28, "r²SCAN+rVV10": -2.28, "optB88-vdW": -2.76, "BEEF-vdW": -2.05}, {"member": "R–PO(OH)₂ → RPO₃H* + ½ H₂", "rev-vdW-DF2": -3.04, "r²SCAN+rVV10": -3.06, "optB88-vdW": -3.55, "BEEF-vdW": -2.71}, {"member": "R–SH → RS* + ½ H₂", "rev-vdW-DF2": -1.97, "r²SCAN+rVV10": -2.05, "optB88-vdW": -2.3, "BEEF-vdW": -1.44}], "agreement": {"margin": 0.1, "all methods": {"on_each_member's_sign": {"agree": 3, "disagree": 0}, "on_each_pair's_order": {"agree": 3, "disagree": 0}}, "r²SCAN+rVV10 against rev-vdW-DF2": {"on_each_member's_sign": {"agree": 3, "disagree": 0}, "on_each_pair's_order": {"agree": 3, "disagree": 0}, "mean_difference": -0.0333, "mean_absolute_difference_as_percent_of_the_mean_size": 1.4, "mean_absolute_difference_in_changes_between_members_as_percent_of_their_mean_size": 7.5}, "optB88-vdW against rev-vdW-DF2": {"on_each_member's_sign": {"agree": 3, "disagree": 0}, "on_each_pair's_order": {"agree": 3, "disagree": 0}, "mean_difference": -0.44, "mean_absolute_difference_as_percent_of_the_mean_size": 18.1, "mean_absolute_difference_in_changes_between_members_as_percent_of_their_mean_size": 16.8}, "BEEF-vdW against rev-vdW-DF2": {"on_each_member's_sign": {"agree": 3, "disagree": 0}, "on_each_pair's_order": {"agree": 3, "disagree": 0}, "mean_difference": 0.363, "mean_absolute_difference_as_percent_of_the_mean_size": 15.0, "mean_absolute_difference_in_changes_between_members_as_percent_of_their_mean_size": 28.0}}}, {"quantity": "the change of work function, in eV", "methods_and_checks": ["Plane-wave PAW DFT in VASP 6.6.1, at 0 K with no vibrations. rev-vdW-DF2 relaxed the structures, and r²SCAN+rVV10, optB88-vdW and BEEF-vdW are single points on those. These calculations missed our marks against measured monolayers, as their changes of work function are off by 69 to 87%, mostly too negative, and their energies are unchecked. A second, harder search of 55 random layers found a packing over 0.1 eV lower for 3 of them, by up to 0.3 eV (16%). It moved their changes of work function, which depend strongly on the packing, by about 0.14 eV (12%) on average, and by up to 1.6 eV."], "members": [{"member": "R–COOH → RCOO* + ½ H₂", "rev-vdW-DF2": -1.37, "r²SCAN+rVV10": -1.5, "optB88-vdW": -1.35, "BEEF-vdW": -1.3}, {"member": "R–PO(OH)₂ → RPO₃H* + ½ H₂", "rev-vdW-DF2": -1.43, "r²SCAN+rVV10": -1.53, "optB88-vdW": -1.44, "BEEF-vdW": -1.36}, {"member": "R–SH → RS* + ½ H₂", "rev-vdW-DF2": -0.76, "r²SCAN+rVV10": -0.84, "optB88-vdW": -0.73, "BEEF-vdW": -0.69}], "agreement": {"margin": 0.3, "all methods": {"on_each_member's_sign": {"agree": 3, "disagree": 0}, "on_each_pair's_order": {"agree": 2, "disagree": 0, "too_close_to_tell": 1}}, "r²SCAN+rVV10 against rev-vdW-DF2": {"on_each_member's_sign": {"agree": 3, "disagree": 0}, "on_each_pair's_order": {"agree": 2, "disagree": 0, "too_close_to_tell": 1}, "mean_difference": -0.103, "mean_absolute_difference_as_percent_of_the_mean_size": 8.7, "mean_absolute_difference_in_changes_between_members_as_percent_of_their_mean_size": 7.5}, "optB88-vdW against rev-vdW-DF2": {"on_each_member's_sign": {"agree": 3, "disagree": 0}, "on_each_pair's_order": {"agree": 2, "disagree": 0, "too_close_to_tell": 1}, "mean_difference": 0.0133, "mean_absolute_difference_as_percent_of_the_mean_size": 1.7, "mean_absolute_difference_in_changes_between_members_as_percent_of_their_mean_size": 6.0}, "BEEF-vdW against rev-vdW-DF2": {"on_each_member's_sign": {"agree": 3, "disagree": 0}, "on_each_pair's_order": {"agree": 2, "disagree": 0, "too_close_to_tell": 1}, "mean_difference": 0.07, "mean_absolute_difference_as_percent_of_the_mean_size": 5.9, "mean_absolute_difference_in_changes_between_members_as_percent_of_their_mean_size": 0.0}}}]}